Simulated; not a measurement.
{"formula": "Li4Cd2Sn", "space_group": "R-3m", "property": "Bader charges", "method": {"name": "r²SCAN, with Bader's analysis of the density", "program": "our DFT code", "known_error": "In our tests on over 100 crystals, our DFT code's and VASP's mean charges of an element differed by 0.01 e in the median, and by about 0.3 e at most, in perchlorates, where our DFT code's match a calculation with all the electrons."}, "notes": ["A Bader charge is not an oxidation state: in a salt it's usually smaller, and in an alloy it also counts how the atoms share the space.", "Our own script averages the atoms' charges, and gives any maximum of the density on a bond between two like atoms of a non-metal or metalloid to those atoms.", "Electrons between the atoms, as in an electride, count as an atom's unless the density has a maximum there.", "The values leave out spin–orbit coupling."], "structure": {"cell": {"a": 4.711, "c": 20.22}, "sites": [["Li", "6c", 0, 0, 0.2838], ["Li", "6c", 0, 0, 0.4235], ["Cd", "6c", 0, 0, 0.1428], ["Sn", "3a", 0, 0, 0]], "relaxed_in": "r²SCAN", "starting_structure": "a guess, made by putting other elements into another crystal's structure, and relaxing or resizing it with learned potentials"}, "values": {"mean_charges_e": {"Li": 0.86, "Cd": -0.7, "Sn": -2.02}, "mean_basin_volumes_Å3": {"Li": 4.0, "Cd": 31.4, "Sn": 50.5}}, "ground_state": {"method": "r²SCAN", "program": "our DFT code", "energy_above_hull_meV_per_atom": 2, "magnetic_order": "none"}, "run_times": {"this_property": ["Our DFT code, r²SCAN single point with Bader charges (7 atoms, 864 k-points): 26 s on 4 vCPUs (Intel Xeon)."]}}